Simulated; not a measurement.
{"material": "P6/mmm TaB₂(0001) on P6₃/mmc CuScO₂(11-22)", "family": "metals on semiconductors and insulators", "design": {"substrate": "CuScO2", "film": "TaB2", "fit": 1}, "method": "One abrupt interface between two stoichiometric slabs in vacuum, at 0 K, with the film strained to the substrate. Indices are on the axes of each space group's standard setting. Each crystal was relaxed beforehand in r²SCAN+rVV10 in VASP. The learned potential PET-MAD ranked its faces and endings, and with D3 chose the arrangement, and but for magnetic metals and some other magnets set the film's thinning and inner displacements and each slab's far face, which DFT holds as they are. r²SCAN+rVV10 in our DFT code (PAW, 480 eV, dipole correction) relaxed up to 6 Å on each side of the interface, and the same atoms of each slab alone, for up to three pairs of endings. The values are those of the pair with the highest work of separation less the cost of its two cuts, which is the potential's less what the bare slabs gain in DFT. Band edges are those of the unstrained bulk crystals in HSE06, plus any spin–orbit shift from r²SCAN in VASP, lined up by the atoms' potentials in each slab's middle, and followed to the interface along any field there.", "check_against_measurements": {"summary": "The barriers were compared with published measurements on 249 pairs, whatever face was measured and with a pair's two barriers related by its measured gap, and were 0.45 eV off for electrons and 0.53 for holes (root mean square), with the largest misses on wide gaps. Their differences between two substrates under one metal beat predicting none, though for electrons only narrowly without the gaps of over 5 eV, but those between two metals on one substrate didn't: they were 0.44 eV off against 0.38, though 70% of those measured at 0.2 eV or more had the right sign. The works were compared with those of 62 pairs, mostly from liquid drops on ceramics or glass and then raised by 28% (the median by which the solid metals' calculated surface energies exceed their liquids' measured surface tensions), and were 0.76 J/m² too high on average, most of all on nitrides, SiC and diamond, and their differences were worse than predicting none (1.04 against 0.54 J/m²). The dipole is unchecked. Where two metals' barriers were calculated to differ by 0.65 eV or more, the measured difference was typically a third of that, so a ranking of metals is the calculation's, and may not hold in real contacts. The 25 electron barriers that were calculated at 0.6 eV or less, with 1.5 eV or more for holes, were 0.5 eV too low on average. About a fifth of the library was added after this comparison: most of its magnets, ordered alloys and semimetals, every crystal of over 24 atoms, and those with Pr, Nd or a noble gas. Eleven electron barriers with those metals, seven of them Cr's, were then 0.77 eV off, or 0.43 without Cr on BN, which was 2.2 eV too low. Three more were stopped unfinished.", "properties": {"electron barrier": {"bar": "missed, with an error in a change of substrate of 0.63 eV, against a bar of 0.40 and 1.31 for predicting no change", "least_change_taken_as_resolved": "0.65 eV"}, "hole barrier": {"bar": "missed, with an error in a change of substrate of 0.80 eV, against a bar of 0.40 and 1.71 for predicting no change", "least_change_taken_as_resolved": "0.8 eV"}}, "failed": {"a barrier's change between two metals on one substrate": "an error of 0.44 eV, against a bar of 0.40 and 0.38 for predicting no change", "work of separation": "an error in a change of 1.04 J/m², against a bar of 0.45 and 0.54 for predicting no change"}}, "known_limit": "Against measurements of liquid metals on crystals with a gap, this method's works of separation did worse than predicting no change. They are those of ideal, clean faces, and can be many times the measured ones, above all on diamond, SiC and nitrides.", "warnings": ["Nothing tests how far the two crystals would react in time, or whether this interface could be grown. Other faces, endings or oxygen contents can give very different values."], "caution": "Some of these results are doubtful; see the notes after them.", "substrate": {"formula": "CuScO2", "space_group": "P6_3/mmc", "lattice_lengths_A": [3.212, 3.212, 11.378], "face": "(11-22)", "cells_in_the_ending": 1, "outer_planes_before_relaxing": "Cu, Sc₂O₂ at 0.6 Å, O₂ at 1.0 Å, Cu₂ at 1.5 Å (the cut goes through a plane of Cu₂, and leaves it partly filled, with Cu)", "on_the_relaxed_bare_face": "each element's outermost atom lies at a depth of 0.0 Å for O, 0.4 Å for Sc and 0.5 Å for Cu", "hse06_gap_eV": 3.65, "r2scan_rvv10_gap_without_spin_orbit_coupling_eV": 2.55, "spin_orbit_coupling_included": true, "bare_ionisation_energy_eV": 5.3, "bare_electron_affinity_eV": 1.64}, "film": {"formula": "TaB2", "space_group": "P6/mmm", "lattice_lengths_A": [3.082, 3.082, 3.31], "face": "(0001)", "cells_in_the_ending": 1, "outer_planes_before_relaxing": "Ta, B₂ at 1.7 Å", "on_the_relaxed_bare_face": "each element's outermost atom lies at a depth of 0.0 Å for Ta and 1.5 Å for B", "note": "The lattice lengths are the unstrained crystal's, and the bare levels the strained film's.", "bare_work_function_eV": 4.92}, "fit": "8 cells of TaB₂(0001) on 1 of CuScO₂(11-22), with [1-100] along [1-100], in 65.8 Å² and 192 atoms; the film is strained by +4.2% and −4.1% in the plane and +0.0% along its normal", "values": {"electron_barrier_eV": 1.54, "hole_barrier_eV": 2.11, "work_of_separation_J_per_m2": 2.67, "shortest_distance_across_A": 1.91, "interface_dipole_eV": 1.73}, "standard_errors": {}, "definitions": {"electron_barrier_eV": "The substrate's conduction edge less the Fermi level.", "hole_barrier_eV": "The Fermi level less the substrate's valence edge.", "work_of_separation_J_per_m2": "The energy to part the interface into two relaxed slabs, with the film still strained.", "shortest_distance_across_A": "The shortest distance between an atom of the substrate and one of the film.", "interface_dipole_eV": "How far joining raises the film's levels against the substrate's, from where a common vacuum level puts them."}, "search": ["the learned potential PET-MAD, with D3's dispersion, relaxed 48 placings of 6 pairs of endings, and has a work of separation of 2.78 J/m² for this one", "CuScO₂ ends, before relaxing and in one cell of its face, in Cu, Sc₂O₂ at 0.6 Å, O₂ at 1.0 Å, Cu₂ at 1.5 Å (the cut goes through a plane of Cu₂, and leaves it partly filled, with Cu)", "TaB₂ ends, before relaxing and in one cell of its face, in Ta, B₂ at 1.7 Å"], "other_endings": ["in the same DFT with CuScO₂ ending in O, Cu at 0.5 Å, Sc₂O at 1.2 Å, O₂ at 1.5 Å (the cut goes through a plane of Sc₂O₂, and leaves it partly filled, with O), which ranks 0.17 J/m² behind: electron barrier 1.18 eV, hole barrier 2.47 eV, dipole +1.39 eV and work of separation 2.40 J/m², with a bare ionisation energy of 6.00 eV for CuScO₂ and Ta–O nearest across (its joined cell's furthest atom, of Cu, moved 1.86 Å; less sure, for a rearranged joined cell and the start of a reaction or of mixing)", "in the same DFT with CuScO₂ ending in ScO, O at 0.6 Å, Cu₂ at 1.0 Å, Sc₂O₂ at 1.7 Å (the cut goes through a plane of Sc₂O₂, and leaves it partly filled, with ScO), which ranks 0.19 J/m² behind: electron barrier 1.41 eV, hole barrier 2.25 eV, dipole +1.51 eV and work of separation 2.50 J/m², with a bare ionisation energy of 5.65 eV for CuScO₂ and Ta–O nearest across (its joined cell's furthest atom, of Cu, moved 1.75 Å; less sure, for a rearranged joined cell, a rearranged bare slab and the start of a reaction or of mixing)"], "bonding": "shortest distance across 1.91 Å (Ta–O, the film's atom first); contacts within 1.17 times their covalent radii and 0.7 Å of both atoms' shortest: Ta–O 9.1 per nm² at 1.91–2.27 Å, Ta–Cu 12.2 per nm² at 2.55–2.77 Å, Ta–Sc 3.0 per nm² at 3.09–3.15 Å", "structure": {"cell_A": [[5.564, 0.0, 0.0], [0.0, 11.823, 0.0], [0.0, 0.0, 44.8]], "symbols": "Cu O O Sc Sc O O Cu Cu O O Sc Sc O O Cu Cu O O Sc Sc O O Cu Cu O O Sc Sc O O Cu Cu O O Sc Sc O O Cu Cu O O Sc Sc O O Cu Cu O O Sc Sc O O Cu Cu O O Sc Sc O O Cu Cu O O Sc Sc O O Cu Cu O O Sc Sc O O Cu Cu O O Sc Sc O O Cu Cu O O Sc Sc O O Cu B B Ta B B Ta B B Ta B B Ta B B Ta B B Ta B B Ta B B Ta B B Ta B B Ta B B Ta B B Ta B B Ta B B Ta B B Ta B B Ta B B Ta B B Ta B B Ta B B Ta B B Ta B B Ta B B Ta B B Ta B B Ta B B Ta B B Ta B B Ta B B Ta B B Ta B B Ta B B Ta", "substrate_atoms": 96, "positions_from_the_learned_potential_A": [[4.27, 7.89, 7.48], [4.51, 3.87, 6.95], [3.88, 9.64, 6.97], [2.82, 4.64, 7.3], [0.0, 10.66, 7.35], [1.13, 5.78, 7.48], [1.73, 11.65, 7.48], [1.06, 7.47, 8.01], [1.81, 1.52, 8.1], [1.85, 3.31, 8.46], [0.94, 9.26, 8.45], [5.54, 4.38, 8.52], [2.79, 10.31, 8.6], [3.69, 5.34, 9.03], [4.65, 11.26, 9.02], [3.64, 7.06, 9.62], [4.66, 1.2, 9.54], [4.64, 2.95, 9.98], [3.72, 8.85, 10.0], [2.77, 3.89, 10.29], [0.01, 9.82, 10.31], [0.94, 4.9, 10.54], [1.86, 10.8, 10.52], [0.96, 6.64, 11.04], [1.85, 0.74, 11.0], [1.85, 2.49, 11.54], [0.93, 8.41, 11.53], [0.0, 3.51, 11.76], [2.78, 9.42, 11.79], [3.71, 4.47, 12.07], [4.64, 10.38, 12.07], [3.71, 6.23, 12.57], [4.64, 0.32, 12.57], [4.64, 2.07, 13.06], [3.71, 7.98, 13.06], [2.78, 3.05, 13.34], [5.56, 8.97, 13.34], [0.93, 4.04, 13.62], [1.85, 9.95, 13.62], [0.93, 5.79, 14.11], [1.85, 11.7, 14.11], [1.85, 1.64, 14.61], [0.93, 7.55, 14.61], [5.56, 2.62, 14.88], [2.78, 8.53, 14.88], [3.71, 3.6, 15.16], [4.64, 9.51, 15.16], [3.71, 5.36, 15.66], [4.64, 11.27, 15.66], [4.64, 1.2, 16.15], [3.71, 7.11, 16.15], [2.78, 2.18, 16.43], [5.56, 8.09, 16.43], [0.93, 3.16, 16.71], [1.85, 9.07, 16.71], [0.93, 4.92, 17.2], [1.85, 10.83, 17.2], [1.85, 0.76, 17.7], [0.93, 6.68, 17.7], [5.56, 1.75, 17.98], [2.78, 7.66, 17.98], [3.71, 2.73, 18.25], [4.64, 8.64, 18.25], [3.71, 4.48, 18.75], [4.64, 10.39, 18.75], [4.64, 0.32, 19.28], [3.71, 6.25, 19.21], [2.79, 1.27, 19.53], [5.56, 7.23, 19.45], [0.94, 2.22, 19.83], [1.84, 8.23, 19.78], [0.96, 4.0, 20.16], [1.88, 9.98, 20.28], [1.9, 11.7, 20.89], [0.97, 5.75, 20.64], [0.01, 0.85, 21.09], [2.76, 6.79, 20.95], [3.73, 1.82, 21.46], [4.65, 7.66, 21.37], [3.72, 3.61, 21.74], [4.55, 9.39, 21.86], [4.55, 11.17, 22.27], [3.7, 5.38, 22.17], [2.8, 0.44, 22.72], [0.06, 6.13, 22.41], [0.89, 1.13, 22.98], [1.7, 7.33, 22.76], [0.48, 2.15, 24.52], [0.72, 8.25, 24.35], [2.14, 10.69, 24.02], [2.03, 4.82, 24.47], [0.24, 11.08, 23.87], [3.04, 6.38, 23.91], [3.32, 0.73, 25.13], [5.04, 6.13, 24.38], [3.51, 9.24, 24.39], [4.14, 1.99, 37.85], [3.24, 3.47, 37.85], [2.29, 1.99, 36.22], [4.14, 1.99, 34.58], [3.23, 3.47, 34.58], [2.29, 1.99, 32.94], [4.14, 1.99, 31.29], [3.23, 3.47, 31.29], [2.29, 1.98, 29.64], [4.12, 1.99, 28.03], [3.22, 3.47, 28.02], [2.33, 1.96, 26.47], [4.14, 4.95, 37.85], [3.24, 6.42, 37.85], [2.29, 4.95, 36.22], [4.14, 4.95, 34.58], [3.23, 6.43, 34.58], [2.29, 4.95, 32.94], [4.14, 4.95, 31.29], [3.23, 6.43, 31.29], [2.29, 4.95, 29.66], [4.13, 4.96, 28.01], [3.23, 6.42, 28.0], [2.27, 4.88, 26.34], [1.35, 3.47, 37.85], [0.45, 4.95, 37.85], [5.08, 3.47, 36.22], [1.36, 3.47, 34.58], [0.45, 4.95, 34.58], [5.08, 3.47, 32.94], [1.36, 3.47, 31.29], [0.45, 4.95, 31.29], [5.08, 3.48, 29.65], [1.35, 3.48, 28.03], [0.44, 4.96, 28.0], [5.09, 3.46, 26.56], [4.14, 7.9, 37.85], [3.24, 9.38, 37.85], [2.29, 7.9, 36.22], [4.14, 7.9, 34.58], [3.23, 9.38, 34.58], [2.29, 7.9, 32.94], [4.14, 7.9, 31.29], [3.23, 9.38, 31.29], [2.3, 7.91, 29.62], [4.15, 7.9, 27.99], [3.23, 9.4, 27.97], [2.32, 7.9, 26.5], [1.35, 6.43, 37.85], [0.45, 7.9, 37.85], [5.08, 6.42, 36.22], [1.36, 6.43, 34.58], [0.45, 7.9, 34.58], [5.08, 6.43, 32.94], [1.36, 6.43, 31.29], [0.45, 7.9, 31.29], [5.08, 6.43, 29.65], [1.36, 6.41, 27.98], [0.45, 7.89, 28.0], [5.05, 6.43, 26.31], [4.14, 10.86, 37.85], [3.24, 0.51, 37.85], [2.29, 10.86, 36.22], [4.14, 10.86, 34.58], [3.23, 0.51, 34.58], [2.29, 10.86, 32.94], [4.14, 10.86, 31.29], [3.23, 0.52, 31.29], [2.29, 10.86, 29.64], [4.13, 10.86, 27.97], [3.22, 0.5, 28.02], [2.31, 10.88, 26.24], [1.35, 9.38, 37.85], [0.45, 10.86, 37.85], [5.08, 9.38, 36.22], [1.36, 9.38, 34.58], [0.45, 10.86, 34.58], [5.08, 9.38, 32.94], [1.36, 9.38, 31.29], [0.45, 10.86, 31.29], [5.08, 9.38, 29.63], [1.37, 9.39, 27.97], [0.47, 10.86, 27.97], [5.1, 9.37, 26.44], [1.35, 0.51, 37.85], [0.45, 1.99, 37.85], [5.08, 0.51, 36.22], [1.36, 0.52, 34.58], [0.45, 1.99, 34.58], [5.08, 0.52, 32.94], [1.36, 0.52, 31.29], [0.45, 1.99, 31.29], [5.08, 0.51, 29.62], [1.38, 0.5, 27.98], [0.47, 1.99, 28.02], [5.03, 0.55, 26.46]], "relaxed_positions_A": [[4.27, 7.89, 7.48], [4.51, 3.87, 6.95], [3.88, 9.64, 6.97], [2.82, 4.64, 7.3], [0.0, 10.66, 7.35], [1.13, 5.78, 7.48], [1.73, 11.65, 7.48], [1.06, 7.47, 8.01], [1.81, 1.52, 8.1], [1.85, 3.31, 8.46], [0.94, 9.26, 8.45], [5.54, 4.38, 8.52], [2.79, 10.31, 8.6], [3.69, 5.34, 9.03], [4.65, 11.26, 9.02], [3.64, 7.06, 9.62], [4.66, 1.2, 9.54], [4.64, 2.95, 9.98], [3.72, 8.85, 10.0], [2.77, 3.89, 10.29], [0.01, 9.82, 10.31], [0.94, 4.9, 10.54], [1.86, 10.8, 10.52], [0.96, 6.64, 11.04], [1.85, 0.74, 11.0], [1.85, 2.49, 11.54], [0.93, 8.41, 11.53], [0.0, 3.51, 11.76], [2.78, 9.42, 11.79], [3.71, 4.47, 12.07], [4.64, 10.38, 12.07], [3.71, 6.23, 12.57], [4.64, 0.32, 12.57], [4.64, 2.07, 13.06], [3.71, 7.98, 13.06], [2.78, 3.05, 13.34], [5.56, 8.97, 13.34], [0.93, 4.04, 13.62], [1.85, 9.95, 13.62], [0.93, 5.79, 14.11], [1.85, 11.7, 14.11], [1.85, 1.64, 14.61], [0.93, 7.55, 14.61], [5.56, 2.62, 14.88], [2.78, 8.53, 14.88], [3.71, 3.6, 15.16], [4.64, 9.51, 15.16], [3.71, 5.36, 15.66], [4.64, 11.27, 15.66], [4.64, 1.2, 16.15], [3.71, 7.11, 16.15], [2.78, 2.18, 16.43], [5.56, 8.09, 16.43], [0.93, 3.16, 16.71], [1.85, 9.07, 16.71], [0.93, 4.92, 17.2], [1.85, 10.83, 17.2], [1.85, 0.76, 17.7], [0.93, 6.68, 17.7], [5.56, 1.75, 17.98], [2.78, 7.66, 17.98], [3.71, 2.73, 18.25], [4.64, 8.64, 18.25], [3.71, 4.48, 18.75], [4.64, 10.39, 18.75], [4.65, 0.32, 19.26], [3.71, 6.25, 19.19], [2.8, 1.26, 19.56], [5.55, 7.24, 19.48], [0.94, 2.23, 19.82], [1.84, 8.24, 19.75], [0.96, 4.0, 20.14], [1.9, 9.98, 20.27], [1.91, 11.69, 20.88], [0.96, 5.74, 20.62], [0.02, 0.84, 21.12], [2.75, 6.8, 20.98], [3.73, 1.83, 21.43], [4.65, 7.65, 21.34], [3.7, 3.61, 21.75], [4.57, 9.37, 21.96], [4.55, 11.19, 22.25], [3.67, 5.37, 22.15], [2.82, 0.44, 22.78], [0.03, 6.12, 22.41], [0.91, 1.14, 22.96], [1.67, 7.32, 22.71], [0.5, 2.13, 24.52], [0.7, 8.3, 24.34], [2.16, 10.68, 24.01], [1.93, 4.83, 24.48], [0.24, 11.06, 23.87], [2.98, 6.37, 23.94], [3.34, 0.77, 25.08], [5.0, 6.18, 24.36], [3.59, 9.21, 24.42], [4.15, 2.02, 37.87], [3.25, 3.5, 37.87], [2.3, 2.02, 36.24], [4.15, 2.02, 34.6], [3.24, 3.5, 34.6], [2.3, 2.02, 32.97], [4.15, 2.02, 31.31], [3.24, 3.5, 31.31], [2.3, 2.02, 29.66], [4.14, 2.02, 28.02], [3.23, 3.5, 28.02], [2.36, 1.98, 26.46], [4.15, 4.98, 37.87], [3.25, 6.45, 37.87], [2.3, 4.98, 36.24], [4.15, 4.98, 34.6], [3.24, 6.46, 34.6], [2.3, 4.98, 32.97], [4.15, 4.98, 31.31], [3.24, 6.46, 31.31], [2.29, 4.98, 29.68], [4.13, 5.0, 28.01], [3.24, 6.44, 28.0], [2.28, 4.91, 26.35], [1.37, 3.5, 37.87], [0.46, 4.98, 37.87], [5.09, 3.5, 36.24], [1.37, 3.5, 34.6], [0.46, 4.98, 34.6], [5.09, 3.5, 32.97], [1.37, 3.5, 31.31], [0.46, 4.98, 31.31], [5.08, 3.5, 29.67], [1.36, 3.51, 28.01], [0.44, 4.99, 27.98], [5.08, 3.49, 26.55], [4.15, 7.93, 37.87], [3.25, 9.41, 37.87], [2.3, 7.93, 36.24], [4.15, 7.93, 34.6], [3.24, 9.41, 34.6], [2.3, 7.93, 32.97], [4.15, 7.93, 31.31], [3.24, 9.41, 31.31], [2.3, 7.94, 29.65], [4.16, 7.93, 28.0], [3.23, 9.43, 27.97], [2.32, 7.93, 26.52], [1.37, 6.45, 37.87], [0.46, 7.93, 37.87], [5.09, 6.45, 36.24], [1.37, 6.46, 34.6], [0.46, 7.93, 34.6], [5.09, 6.46, 32.97], [1.37, 6.46, 31.31], [0.46, 7.93, 31.31], [5.09, 6.46, 29.68], [1.36, 6.44, 27.98], [0.46, 7.92, 27.99], [5.05, 6.46, 26.28], [4.15, 10.89, 37.87], [3.25, 0.54, 37.87], [2.3, 10.89, 36.24], [4.15, 10.89, 34.6], [3.24, 0.54, 34.6], [2.3, 10.89, 32.97], [4.15, 10.89, 31.31], [3.24, 0.54, 31.31], [2.31, 10.89, 29.67], [4.13, 10.89, 27.98], [3.23, 0.53, 28.01], [2.33, 10.91, 26.21], [1.37, 9.41, 37.87], [0.46, 10.89, 37.87], [5.09, 9.41, 36.24], [1.37, 9.41, 34.6], [0.46, 10.89, 34.6], [5.09, 9.41, 32.97], [1.37, 9.41, 31.31], [0.46, 10.89, 31.31], [5.1, 9.41, 29.66], [1.38, 9.43, 27.97], [0.48, 10.9, 27.96], [5.12, 9.4, 26.46], [1.37, 0.54, 37.87], [0.46, 2.02, 37.87], [5.09, 0.54, 36.24], [1.37, 0.54, 34.6], [0.46, 2.02, 34.6], [5.09, 0.54, 32.97], [1.37, 0.54, 31.31], [0.46, 2.02, 31.31], [5.1, 0.54, 29.65], [1.39, 0.52, 27.96], [0.48, 2.01, 28.0], [5.03, 0.57, 26.44]], "largest_force_eV_per_A": 0.063}, "notes_on_the_results": {"warnings": ["CuScO₂'s bare levels, and so the dipole, are those of its partly filled plane, and may be far from a real surface's. So may the line-up, where the crystals hardly bond.", "The joined cell has rearranged, moving an atom of Cu in CuScO₂ by 1.7 Å, and another search could end elsewhere.", "The crystals have begun to react or mix, and the values include that. These atoms have lost at least half of their shortest bonds to their own crystal, and are bonded to the other: 2 Cu of CuScO₂ (from O to Ta), 2 O of CuScO₂ (from Cu to Ta) and 1 O of CuScO₂ (from Sc to Ta).", "Alone, the slab of CuScO₂ has rearranged, moving an atom of Cu by 1.2 Å. Its bare levels are that slab's, and the work is measured against it."]}, "run_times": ["structure search with the learned potential PET-MAD and D3 (192 atoms): 432 s on 16 vCPUs (AMD EPYC).", "r²SCAN+rVV10 potentials and edges of a bulk crystal in our DFT code (8 atoms): 4 s on 16 vCPUs (AMD EPYC).", "HSE06 band edges of a bulk crystal in our DFT code (8 atoms): 6 s on 16 vCPUs (AMD EPYC).", "r²SCAN+rVV10 relaxation of a slab in our DFT code, 7 runs (96 to 192 atoms): 102 to 1,069 s each on 16 vCPUs (AMD EPYC, Intel Xeon).", "r²SCAN+rVV10 single point of a slab in our DFT code, 3 runs (192 atoms): 296 to 412 s each on 60 vCPUs (AMD EPYC).", "r²SCAN+rVV10 single point of a slab in our DFT code, 4 runs (96 atoms): 51 to 320 s each on 16 vCPUs (AMD EPYC, Intel Xeon)."]}